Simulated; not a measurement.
{"formula": "Ti5Ni7", "space_group": "P-3m1", "property": "Bader charges", "method": {"name": "r²SCAN, with Bader's analysis of the density", "program": "our DFT code", "known_error": "In our tests on over 100 crystals, our DFT code's and VASP's mean charges of an element differed by 0.01 e in the median, and by about 0.3 e at most, in perchlorates, where our DFT code's match a calculation with all the electrons."}, "notes": ["Sites are numbered by element in the order of the structure's list, and are given only where an element's atoms differ by 0.05 e or more.", "A Bader charge is not an oxidation state: in a salt it's usually smaller, and in an alloy it also counts how the atoms share the space.", "Our own script averages the atoms' charges, and gives any maximum of the density on a bond between two like atoms of a non-metal or metalloid to those atoms.", "Electrons between the atoms, as in an electride, count as an atom's unless the density has a maximum there.", "The remaining notes are on the crystal's structure and ground state.", "r²SCAN can give a metal moments that are too large, or that the real one lacks, and can choose the wrong order."], "caution": "The crystal's structure or ground state is in some doubt; see the notes after the results.", "values": {"mean_charges_e": {"Ti": 1.19, "Ni": -0.85}, "charges_of_unlike_sites_e": {"Ti1": 0.91, "Ti2": 1.17, "Ti3": 1.35, "Ni1": -0.63, "Ni2": -0.89}, "mean_basin_volumes_Å3": {"Ti": 10.8, "Ni": 14.2}}, "structure": {"cell": {"a": 4.802, "c": 7.689}, "sites": [["Ti", "1a", 0, 0, 0], ["Ti", "2d", "1/3", "2/3", 0.0616], ["Ti", "2d", "1/3", "2/3", 0.4238], ["Ni", "1b", 0, 0, 0.5], ["Ni", "6i", 0.1707, 0.8293, 0.747]], "relaxed_in": "r²SCAN", "starting_structure": "a guess, made by putting other elements into another crystal's structure, and relaxing or resizing it with learned potentials"}, "ground_state": {"method": "r²SCAN", "program": "our DFT code", "energy_above_hull_meV_per_atom": 82, "magnetic_order": "antiferromagnetic", "kind_of_order_is_decided_in_this_method": false}, "notes_on_the_results": {"notes": ["The remaining notes are on the crystal's structure and ground state.", "The magnetic order is undecided, since the lowest states are too close to rank with confidence."]}, "run_times": {"this_property": ["Our DFT code, r²SCAN single point with Bader charges (24 atoms, 400 k-points, spin-polarised): 5.0 min on 16 vCPUs (Intel Xeon)."]}}